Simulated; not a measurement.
{"property": "local vibrational modes of a defect", "host": "bixbyite In₂O₃", "formula": "In2O3", "defect": "C on a site of O paired with N on a site of O", "symbol": "C_O–N_O", "charge": "+3", "space_group_of_the_host": "Ia-3", "series": ["Local modes of C on a site of O paired with another defect, in bixbyite In₂O₃", "Local modes of C_O–N_O in bixbyite In₂O₃, by charge", "Local modes of C_O–N_O(+3) across hosts"], "method": "Every value is calculated by DFT, and not measured, in the plane-wave PAW program VASP 6.6.1, and is in the meta-GGA r²SCAN unless it's under another method's name. The cell has 80 sites, on the lattice of r²SCAN in our DFT code, with one mean-value k-point, a cutoff of 500 eV and the PAW files C_GW_new, In_d, N_GW_new and O_GW_new. Its charge has a uniform background, and its forces no correction for that. Each run began with a rough one in PBEsol, from neutral atoms, whose mismatch in charge can set off a BRMIX warning there. The form and spin that it starts from were the lowest at this charge in HSE06, in a search of many sites, shapes and spins in our DFT code, on an earlier build, in which this charge is stable for some Fermi levels. That leaves out states whose carrier spreads into the host's bands. Such a search misses a lower form in about 4% of cases. r²SCAN relaxed that start, and moved each light atom (N#2 and C#1) by ±0.02 Å along three axes. The other force constants began as the perfect supercell's in r²SCAN, with guessed springs for new bonds. Those that a local mode needs were then calculated, by further moves along it, until at least 95% of it lay along calculated moves. That analysis is by our own code. To compare methods, the screened hybrid HSE06 and the GGAs PBEsol and RPBE were each set to relax the defect in that cell, and to move it there along the highest of those modes, up to three (only the highest of a degenerate set), allowing for a small change in their shape. All keep that one lattice. Each method's own would change its values. There is no dispersion term, spin–orbit coupling, temperature or zero-point expansion of the lattice.", "lab_check": "For modes of heavier atoms, r²SCAN passed a check against 45 measured lines in semiconductors, with none in an oxide. It found no mode for one. Its harmonic values of the rest were 2.0% off on average and 9% at worst, and its changes between defects in one host were 8% off, with the right sign in 269 of the 270 that were over 3%. HSE06 was about 2% off, and PBEsol and RPBE 3 to 4% too low. Over both H and heavier atoms, 45 isotope shifts were 4.6% off. Most of the measured lines were read in abstracts, reviews and tables, and no mode in a gap of the host's bands was among them.", "known_error": "In 95 defects in oxides, nitrides and other crystals with wide gaps, a cell of about twice this size changed local modes by 0.5% on average and 2.6% at most, but for one that relaxed otherwise. A 2×2×2 k-mesh changed those of about 120 defects by 0.2% on average and 3% at most. Harder PAW files at 950 eV changed 115 defects' modes by 0.5% on average and 7% at most. Moving every atom changed three defects' by at most 0.2%. A mode near a band's edge can count as local in one cell and not in another, and one can be missed if it's weakly localised, above all in a gap, or if it lies mostly on a displaced neighbour. Under 1,000 cm⁻¹ HSE06's values, which come from its forces, are now and then rough. ", "definitions": "A local mode here lies outside the perfect crystal's phonon bands (over 1% above their top, or in a gap and 2.5% clear of them), and has at least 30% of its kinetic energy on the light atoms and their neighbours. The defect's other atoms may have modes of their own, which are given apart, and only where they were calculated and lie over 2% above the bands. The point group is that of the atoms within about 3 Å of the defect, to 0.05 Å. Modes that it makes degenerate are given as one, at their mean, since the cell's shape and its k-points can split them, and can lower the point group too. Wavenumbers are harmonic unless they're called anharmonic, and are for each element's commonest isotope. Whether a mode shows in infrared absorption or Raman scattering isn't calculated. A light atom's force constants and own wavenumbers are with every other atom held, along its three principal axes, and aren't lines of a spectrum. Its quartiles are those of the wavenumbers among which its kinetic energy along that axis is shared once all atoms move. Inside the host's bands these are rough, since they rest mostly on the perfect crystal's force constants, and are no sharp lines. A small v is a vacancy.", "notes": ["The perfect host's force constants were calculated with the PAW file In_d_GW in place of In_d."], "structure_in_r²SCAN": {"shape": "One C lies between the sites, with 1 N at 1.29 Å, 2 O at 1.32 to 1.35 Å and 1 In at 2.59 Å. One N lies 0.86 Å from a 4-fold site of O, with 1 C at 1.29 Å, 3 In at 2.22 to 2.45 Å and 4 O at 2.31 to 2.82 Å. A 4-fold site of O is empty, 4.39 Å from the C and 3.74 Å from the N. Those two atoms are 1.29 Å apart. Of the host's other atoms, these have drawn together: In–In from 3.86 to 3.14 Å. Of the host's other atoms, these have drawn apart: O–In from 2.21 to 2.88 Å.", "point_group": "C1", "atoms_Å": {"C#1": "0.000 0.000 0.000", "N#2": "0.657 -0.594 0.938", "O#3": "0.307 1.155 -0.569", "O#4": "-1.106 -0.553 -0.551", "In#5": "-0.517 -2.475 0.825", "In#6": "2.563 0.544 1.120", "In#7": "-0.491 0.311 2.907", "In#8": "-0.510 0.302 -2.526"}, "largest_force_left_eV/Å": 0.005}, "electrons_in_r²SCAN": {"net_spin_μB": 0, "least_gap_within_one_spin_at_the_k_point_eV": 1.62, "energies_of_other_net_spins_above_it_unrelaxed_eV": {"2 μB": 1.58}}, "top_of_the_host's_phonon_bands_in_r²SCAN": "628 cm⁻¹, from the force constants of a perfect cell of 160 sites. Those lack the long-range field of the longest longitudinal optical waves, which may lie higher, or in a gap. Without that field a gap among the optical bands can also close, and a mode in it then isn't listed.", "local_modes": [{"r²SCAN_wavenumber_cm⁻¹": 1522, "degeneracy": 1, "lies": "142% above the host's phonon bands", "motion": "It's shared by C#1 and N#2.", "shares_of_its_kinetic_energy": {"C#1": 0.67, "N#2": 0.32}, "moves_for_a_longest_of_1": {"C#1": "-0.42 0.52 -0.75", "N#2": "0.33 -0.29 0.46", "O#3": "-0.01 -0.10 0.07", "O#4": "0.02 -0.02 0.04"}, "changes_of_bonds_with_those_moves": {"C#1–N#2": 1.63, "N#2–In#6": -0.17, "C#1–O#3": -0.79, "C#1–O#4": -0.47, "C#1–In#8": -0.88}, "direction_of_C#1's_move": "14° from a ⟨111⟩ direction", "isotopes_in_r²SCAN": [{"change": "¹⁵N in place of ¹⁴N at N#2", "wavenumber_cm⁻¹": 1506, "shift_cm⁻¹": -15.7}, {"change": "¹³C in place of ¹²C at C#1", "wavenumber_cm⁻¹": 1482, "shift_cm⁻¹": -39.3}], "by_method_cm⁻¹": {"r²SCAN": 1522, "HSE06": 1560, "PBEsol": 1494, "RPBE": 1491}, "methods'_range_as_%_of_their_mean": 4.6}, {"r²SCAN_wavenumber_cm⁻¹": 1204, "degeneracy": 1, "lies": "92% above the host's phonon bands", "shares_of_its_kinetic_energy": {"C#1": 0.69, "O#3": 0.2, "O#4": 0.05, "N#2": 0.05}, "moves_for_a_longest_of_1": {"C#1": "-0.67 -0.75 -0.04", "N#2": "0.19 0.02 0.14", "O#3": "0.16 0.41 -0.15", "O#4": "0.19 0.13 0.06"}, "changes_of_bonds_with_those_moves": {"C#1–N#2": 0.21, "N#2–In#5": 0.12, "N#2–In#6": -0.19, "C#1–O#3": 1.25, "C#1–O#4": -1.09}, "direction_of_C#1's_move": "4° from a ⟨110⟩ direction", "isotopes_in_r²SCAN": [{"change": "¹⁵N in place of ¹⁴N at N#2", "wavenumber_cm⁻¹": 1202, "shift_cm⁻¹": -1.9}, {"change": "¹³C in place of ¹²C at C#1", "wavenumber_cm⁻¹": 1171, "shift_cm⁻¹": -32.4}, {"change": "¹⁸O in place of ¹⁶O at O#3", "wavenumber_cm⁻¹": 1191, "shift_cm⁻¹": -12.6}], "by_method_cm⁻¹": {"r²SCAN": 1204, "HSE06": 1270, "PBEsol": 1209, "RPBE": 1182}, "methods'_range_as_%_of_their_mean": 7.3}, {"r²SCAN_wavenumber_cm⁻¹": 992, "degeneracy": 1, "lies": "58% above the host's phonon bands", "shares_of_its_kinetic_energy": {"O#4": 0.39, "O#3": 0.27, "N#2": 0.24, "C#1": 0.1}, "moves_for_a_longest_of_1": {"C#1": "0.42 0.09 0.42", "N#2": "0.39 -0.42 0.60", "O#3": "0.17 0.71 -0.39", "O#4": "-0.81 -0.41 -0.42"}, "changes_of_bonds_with_those_moves": {"C#1–N#2": 0.36, "N#2–In#5": -0.13, "N#2–In#6": -0.18, "N#2–In#7": -0.16, "C#1–O#3": 0.82, "C#1–O#4": 1.55, "C#1–In#8": 0.48}, "direction_of_N#2's_move": "11° from a ⟨111⟩ direction", "isotopes_in_r²SCAN": [{"change": "¹⁵N in place of ¹⁴N at N#2", "wavenumber_cm⁻¹": 984, "shift_cm⁻¹": -8.0}, {"change": "¹³C in place of ¹²C at C#1", "wavenumber_cm⁻¹": 988, "shift_cm⁻¹": -4.5}], "by_method_cm⁻¹": {"r²SCAN": 992, "HSE06": 1036, "PBEsol": 989, "RPBE": 969}, "methods'_range_as_%_of_their_mean": 6.7}, {"r²SCAN_wavenumber_cm⁻¹": 805, "degeneracy": 1, "lies": "28% above the host's phonon bands", "shares_of_its_kinetic_energy": {"C#1": 0.72, "N#2": 0.1, "O#4": 0.09, "O#3": 0.08}, "moves_for_a_longest_of_1": {"C#1": "-0.56 0.44 0.70", "N#2": "0.28 -0.11 -0.18", "O#3": "0.07 -0.22 -0.18", "O#4": "0.18 -0.02 -0.24"}, "changes_of_bonds_with_those_moves": {"N#2–In#6": -0.17, "N#2–In#7": 0.31, "C#1–In#8": 0.52}, "direction_of_C#1's_move": "10° from a ⟨111⟩ direction", "isotopes_in_r²SCAN": [{"change": "¹⁵N in place of ¹⁴N at N#2", "wavenumber_cm⁻¹": 802, "shift_cm⁻¹": -2.7}, {"change": "¹³C in place of ¹²C at C#1", "wavenumber_cm⁻¹": 783, "shift_cm⁻¹": -21.9}]}, {"r²SCAN_wavenumber_cm⁻¹": 765, "degeneracy": 1, "lies": "22% above the host's phonon bands", "shares_of_its_kinetic_energy": {"N#2": 0.57, "O#4": 0.21, "O#3": 0.15, "C#1": 0.04}, "moves_for_a_longest_of_1": {"C#1": "0.07 -0.27 -0.04", "N#2": "0.69 0.71 0.15", "O#3": "-0.10 -0.36 0.29", "O#4": "-0.31 0.22 -0.42"}, "changes_of_bonds_with_those_moves": {"N#2–In#5": 0.99, "N#2–In#6": -0.98, "C#1–O#3": -0.27, "C#1–O#4": 0.27}, "direction_of_N#2's_move": "9° from a ⟨110⟩ direction", "isotopes_in_r²SCAN": [{"change": "¹⁵N in place of ¹⁴N at N#2", "wavenumber_cm⁻¹": 751, "shift_cm⁻¹": -14.6}, {"change": "¹³C in place of ¹²C at C#1", "wavenumber_cm⁻¹": 764, "shift_cm⁻¹": -1.8}]}, {"r²SCAN_wavenumber_cm⁻¹": 703, "degeneracy": 1, "lies": "12% above the host's phonon bands", "shares_of_its_kinetic_energy": {"O#4": 0.35, "O#3": 0.34, "N#2": 0.2, "C#1": 0.08}, "moves_for_a_longest_of_1": {"C#1": "-0.44 0.30 -0.17", "N#2": "-0.04 0.62 -0.53", "O#3": "0.82 0.27 0.49", "O#4": "-0.38 -0.88 0.27"}, "changes_of_bonds_with_those_moves": {"C#1–N#2": -0.19, "N#2–In#5": 0.5, "N#2–In#6": -0.24, "N#2–In#7": 0.18, "C#1–O#4": 0.25, "C#1–In#8": -0.28}, "direction_of_N#2's_move": "5° from a ⟨110⟩ direction", "isotopes_in_r²SCAN": [{"change": "¹⁵N in place of ¹⁴N at N#2", "wavenumber_cm⁻¹": 697, "shift_cm⁻¹": -5.1}, {"change": "¹³C in place of ¹²C at C#1", "wavenumber_cm⁻¹": 700, "shift_cm⁻¹": -2.6}]}, {"r²SCAN_wavenumber_cm⁻¹": 276, "degeneracy": 1, "lies": "in the gap between the host's phonon bands, from 259 to 290 cm⁻¹", "shares_of_its_kinetic_energy": {"N#2": 0.22, "O#3": 0.2, "O#4": 0.15, "C#1": 0.05, "In#5": 0.02}, "moves_for_a_longest_of_1": {"C#1": "0.40 0.18 -0.24", "N#2": "0.61 -0.29 -0.74", "O#3": "-0.13 0.73 0.49", "O#4": "0.58 0.08 -0.49", "In#5": "-0.08 -0.02 0.08", "In#6": "-0.06 -0.03 -0.04", "In#7": "0.04 -0.05 0.01", "In#8": "0.02 -0.04 0.05"}, "changes_of_bonds_with_those_moves": {"N#2–In#6": -0.38, "N#2–In#7": 0.96, "C#1–In#8": -0.24}, "direction_of_N#2's_move": "18° from a ⟨110⟩ direction", "isotopes_in_r²SCAN": [{"change": "¹⁵N in place of ¹⁴N at N#2", "wavenumber_cm⁻¹": 274, "shift_cm⁻¹": -1.8}, {"change": "¹³C in place of ¹²C at C#1", "wavenumber_cm⁻¹": 275, "shift_cm⁻¹": -0.5}]}], "light_atoms_in_r²SCAN": [{"atom": "N#2", "neighbours_Å": {"C#1": 1.29, "In#5": 2.22, "In#6": 2.228, "In#7": 2.453}, "principal_axes": [{"axis": "-0.55 0.44 -0.71", "force_constant_eV/Å²": 56.8, "own_wavenumber_cm⁻¹": 1050, "quartiles_cm⁻¹": [440, 990, 1520]}, {"axis": "0.63 0.77 -0.01", "force_constant_eV/Å²": 22.2, "own_wavenumber_cm⁻¹": 656, "quartiles_cm⁻¹": [380, 770, 770]}, {"axis": "-0.55 0.46 0.70", "force_constant_eV/Å²": 7.97, "own_wavenumber_cm⁻¹": 393, "quartiles_cm⁻¹": [270, 280, 400]}]}, {"atom": "C#1", "neighbours_Å": {"N#2": 1.29, "O#3": 1.323, "O#4": 1.354, "In#8": 2.595}, "principal_axes": [{"axis": "0.38 -0.55 0.75", "force_constant_eV/Å²": 73.1, "own_wavenumber_cm⁻¹": 1287, "quartiles_cm⁻¹": [700, 1520, 1520]}, {"axis": "0.71 0.69 0.14", "force_constant_eV/Å²": 47.7, "own_wavenumber_cm⁻¹": 1039, "quartiles_cm⁻¹": [700, 1200, 1200]}, {"axis": "0.59 -0.48 -0.65", "force_constant_eV/Å²": 22.5, "own_wavenumber_cm⁻¹": 714, "quartiles_cm⁻¹": [700, 800, 800]}]}], "bonds_by_method_Å": {"C#1–N#2": {"r²SCAN": 1.29, "HSE06": 1.288, "PBEsol": 1.3, "RPBE": 1.3}}, "host_crystal": {"primitive_cell_Å": ["5.0785 5.0785 5.0785", "5.0785 -5.0785 -5.0785", "-5.0785 5.0785 -5.0785"], "supercell_matrices": {"80 sites": [[1, 0, 1], [0, 1, 1], [-1, -1, 0]]}}, "run_times": ["r²SCAN relaxation, force constants and local modes, in VASP, in the small cell (80 atoms): 4,709 s on 16 vCPUs (AMD EPYC).", "HSE06 relaxation and displacements, in VASP, in the small cell (80 atoms): 3,101 s on 32 vCPUs (Intel Xeon).", "PBEsol relaxation and displacements, in VASP, in the small cell (80 atoms): 722 s on 16 vCPUs (AMD EPYC).", "RPBE relaxation and displacements, in VASP, in the small cell (80 atoms): 989 s on 16 vCPUs (AMD EPYC).", "r²SCAN single point at another spin, in VASP, in the small cell (80 atoms): 261 s on 16 vCPUs (Intel Xeon)."]}